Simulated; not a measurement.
{"material": "amorphous Si₇₀Y₂₅Al₅ oxynitride with 26% N", "family": "silicate, aluminate and oxynitride glasses", "design": {"Al": 5, "Mg": 0, "Sr": 0, "La": 0, "Y": 25, "Sc": 0, "Ta": 0, "Ti": 0, "nitrogen": 26}, "nominal_atomic_percent": {"Si": 26.54, "Y": 9.48, "Al": 1.9, "O": 45.94, "N": 16.14}, "method": "One small cell of this glass, which a learned potential quenched from the melt. r²SCAN in the DFT code relaxed the atoms without spin, in a cell whose volume the potential had set, and HSE06 was run on the result. A gap lies between a cell's highest filled and lowest empty levels at Γ, so tail and defect states count. The formation energy is from the elements' crystals and O₂ and N₂ molecules, with no correction. The quench is many orders of magnitude faster than any real melt's, and the glass has no hydrogen or pores, so a deposited film may be denser or lighter. This composition may crystallise, unmix or lose nitrogen when it is really melted.", "check_against_measurements": "None of these values has been checked against measurements.", "atoms_in_the_cell": {"Al": 2, "N": 13, "O": 36, "Si": 21, "Y": 7}, "shows_crystalline_order": false, "formation_energy_ev_per_atom": -2.579, "r2scan_gap_ev": 4.079, "hse06_gap_ev": 5.045, "relaxation": {"converged": true, "steps": 6, "energy_change_ev": -0.131, "largest_force_left_ev_per_angstrom": 0.049}, "structure_from_the_learned_potential": {"cubic_cell_side_angstrom": 10.077, "positions_angstrom": {"Al": [[8.845, 3.234, 1.936], [7.315, 8.681, 8.005]], "N": [[4.208, 2.63, 4.66], [5.492, 8.076, 7.454], [9.783, 3.585, 3.51], [8.504, 0.301, 9.372], [1.219, 0.017, 0.398], [1.54, 5.207, 9.252], [8.691, 5.574, 5.434], [6.011, 5.167, 8.157], [1.891, 1.847, 2.887], [0.919, 0.395, 7.709], [6.72, 2.703, 9.229], [9.677, 1.706, 1.379], [0.933, 6.743, 6.775]], "O": [[4.994, 0.34, 6.242], [3.448, 9.984, 8.454], [7.268, 5.4, 3.169], [3.134, 7.414, 5.1], [1.292, 2.323, 5.51], [7.093, 7.763, 4.464], [9.563, 6.276, 2.82], [9.564, 2.317, 7.512], [0.645, 8.148, 4.409], [4.11, 3.76, 9.301], [8.189, 0.034, 6.862], [9.192, 5.355, 8.164], [7.143, 2.844, 2.407], [5.735, 5.527, 5.108], [6.276, 2.717, 6.19], [3.793, 0.082, 3.695], [2.996, 7.876, 1.853], [9.101, 4.419, 0.59], [9.065, 9.027, 1.761], [3.739, 5.382, 1.919], [9.614, 0.935, 4.25], [5.516, 7.354, 2.188], [1.294, 5.574, 4.495], [6.079, 0.104, 8.666], [6.605, 0.622, 1.15], [3.356, 5.938, 7.485], [2.217, 2.98, 7.794], [7.016, 7.473, 9.383], [6.35, 0.896, 4.008], [4.671, 2.063, 2.206], [4.455, 6.899, 9.826], [1.886, 7.974, 8.89], [1.968, 2.751, 0.314], [6.172, 4.861, 0.795], [9.759, 6.868, 0.241], [8.484, 7.719, 7.046]], "Si": [[4.845, 9.619, 7.686], [9.844, 5.19, 4.013], [7.192, 6.127, 4.622], [1.589, 7.048, 5.196], [5.62, 6.813, 8.653], [0.546, 2.169, 4.019], [2.01, 6.514, 8.115], [6.918, 1.112, 9.672], [2.484, 3.758, 9.26], [3.51, 1.631, 3.423], [1.124, 2.02, 7.068], [6.23, 1.52, 2.45], [1.302, 1.627, 1.273], [1.898, 9.605, 8.905], [5.45, 1.635, 5.302], [9.281, 0.663, 7.88], [9.483, 0.157, 0.751], [4.157, 6.855, 1.371], [9.953, 5.407, 9.696], [5.742, 4.096, 9.513], [9.354, 6.394, 6.847]], "Y": [[7.684, 6.659, 1.358], [4.435, 4.423, 6.477], [4.756, 8.346, 4.132], [5.339, 4.37, 2.852], [7.723, 3.724, 7.416], [8.807, 9.189, 4.831], [0.857, 7.792, 1.965]]}}, "structure_relaxed_by_dft": {"cubic_cell_side_angstrom": 10.077, "positions_angstrom": {"Al": [[8.843, 3.241, 1.947], [7.317, 8.67, 7.997]], "N": [[4.182, 2.638, 4.691], [5.495, 8.087, 7.441], [9.767, 3.567, 3.532], [8.512, 0.324, 9.403], [1.222, 0.02, 0.409], [1.539, 5.207, 9.26], [8.697, 5.595, 5.421], [6.005, 5.175, 8.135], [1.892, 1.844, 2.899], [0.905, 0.391, 7.736], [6.722, 2.712, 9.241], [9.687, 1.707, 1.408], [0.936, 6.714, 6.786]], "O": [[4.99, 0.383, 6.275], [3.452, 10.006, 8.464], [7.284, 5.401, 3.152], [3.138, 7.338, 5.072], [1.276, 2.347, 5.519], [7.099, 7.76, 4.451], [9.581, 6.249, 2.795], [9.542, 2.305, 7.486], [0.644, 8.108, 4.418], [4.106, 3.769, 9.33], [8.175, 0.035, 6.893], [9.162, 5.351, 8.174], [7.143, 2.85, 2.381], [5.721, 5.55, 5.053], [6.289, 2.727, 6.168], [3.793, 0.083, 3.701], [3.03, 7.888, 1.86], [9.133, 4.4, 0.594], [9.064, 9.016, 1.751], [3.725, 5.388, 1.888], [9.64, 0.899, 4.263], [5.529, 7.314, 2.164], [1.294, 5.543, 4.492], [6.085, 0.097, 8.683], [6.583, 0.623, 1.162], [3.367, 5.932, 7.497], [2.198, 2.981, 7.805], [7.017, 7.468, 9.363], [6.331, 0.929, 4.009], [4.667, 2.087, 2.232], [4.457, 6.91, 9.809], [1.923, 7.974, 8.868], [1.972, 2.74, 0.328], [6.171, 4.893, 0.768], [9.766, 6.882, 0.218], [8.496, 7.722, 7.038]], "Si": [[4.848, 9.627, 7.691], [9.848, 5.178, 4.0], [7.196, 6.13, 4.597], [1.59, 7.007, 5.194], [5.615, 6.832, 8.643], [0.537, 2.154, 4.025], [2.018, 6.497, 8.122], [6.908, 1.112, 9.685], [2.487, 3.752, 9.273], [3.507, 1.635, 3.445], [1.112, 2.02, 7.075], [6.222, 1.541, 2.456], [1.306, 1.624, 1.284], [1.915, 9.603, 8.917], [5.435, 1.652, 5.305], [9.268, 0.674, 7.903], [9.495, 0.159, 0.773], [4.159, 6.853, 1.35], [9.95, 5.403, 9.706], [5.738, 4.112, 9.502], [9.356, 6.383, 6.857]], "Y": [[7.689, 6.702, 1.376], [4.434, 4.462, 6.423], [4.714, 8.305, 4.051], [5.321, 4.401, 2.825], [7.704, 3.728, 7.399], [8.838, 9.16, 4.877], [0.888, 7.782, 1.983]]}}, "run_times": ["a learned potential's quench at 7 K/ps in LAMMPS, 4 melts to a run, 4 runs (398 to 401 atoms): 5,763 to 5,830 s each on 4 vCPUs (AMD EPYC).", "a learned potential's quench of 6 small cells in LAMMPS (79 atoms): 342 s on 4 vCPUs (AMD EPYC).", "r²SCAN relaxation, 6 runs (79 to 82 atoms): 29 to 80 s each on 16 vCPUs (AMD EPYC, Intel Xeon).", "r²SCAN single point, 6 runs (79 to 82 atoms): 6 to 14 s each on 16 vCPUs (AMD EPYC, Intel Xeon).", "HSE06 single point, 6 runs (79 to 82 atoms): 12 to 39 s each on 16 vCPUs (AMD EPYC, Intel Xeon)."]}